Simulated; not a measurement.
{"material": "P-4m2 InGaAs₂(100) [zincblende (110)] on Pn-3m Cu₂O(110)", "family": "junctions of semiconductors and insulators", "design": {"substrate": "Cu2O", "film": "InGaAs2", "fit": 1}, "method": "One abrupt interface between two stoichiometric slabs in vacuum, at 0 K, with the film strained to the substrate. Indices are on the axes of each space group's standard setting. Each crystal was relaxed beforehand in r²SCAN+rVV10 in VASP. The learned potential PET-MAD ranked its faces and endings, and with D3 chose the arrangement, and but for magnetic metals and some other magnets set the film's thinning and inner displacements and each slab's far face, which DFT holds as they are. r²SCAN+rVV10 in our DFT code (PAW, 480 eV, dipole correction) relaxed up to 6 Å on each side of the interface, and the same atoms of each slab alone, for up to three pairs of endings. The values are those of the pair with the highest work of separation less the cost of its two cuts, which is the potential's less what the bare slabs gain in DFT. That pair's bare substrate is then looked up in a table, made once beforehand, of the slabs that this library's calculations relaxed for the same cut of that face. The lowest in the same cell and on the same k-mesh is taken, unless one on another mesh, or in a smaller cell that tiles this one, is clearly lower. Any with more paired anions is passed over. The table's slab is run as it stands, in this cell and on this k-mesh, and here it's 0.18 J/m² lower than the search's own. So the work of separation, the substrate's bare levels and the dipole are that slab's. The bare film is the search's own, and may not be its lowest. The field that carries the joined cell's band edges to the interface is still fitted with the search's own slab. Band edges are those of the unstrained bulk crystals in HSE06, plus any spin–orbit shift, lined up by the atoms' potentials in each slab's middle, and followed to the interface along any field there. The spin–orbit shifts of Cu₂O and InGaAs₂ are from r²SCAN in VASP.", "check_against_measurements": {"summary": "The valence offsets were compared with published measurements on 103 pairs, whatever face was measured, and the conduction offsets on 40, many of them derived from measured gaps. They were 0.91 and 0.93 eV off (root mean square). Half of the valence offsets were within 0.38 eV, but 19 missed by over 1 eV, and the worst by 3.9 eV. Sorted afterwards, those with a face that is said to be made neutral by a partly filled plane, or with a warning of a field, did no better than predicting no change, and those with a gap of over 6 eV were about 1.2 eV off. The work and the dipole are unchecked. About a fifth of the library was added after this comparison: most of its magnets, ordered alloys and semimetals, every crystal of over 24 atoms, and those with Pr, Nd or a noble gas.", "properties": {"valence offset": {"bar": "missed, with a mean error in a change of 0.92 eV, against a bar of 0.35 and 1.76 for predicting no change", "least_change_taken_as_resolved": "0.95 eV"}, "conduction offset": {"bar": "missed, with a mean error in a change of 0.70 eV, against a bar of 0.35 and 1.42 for predicting no change", "least_change_taken_as_resolved": "0.95 eV"}}}, "warnings": ["Under this face, InGaAs₂'s ordered cell has planes with unlike shares of In and Ga, where a random alloy's are alike. So its bare levels and the values belong to this ordering and ending, and needn't be the alloy's.", "InGaAs₂ is a small ordered cell, which stands for a crystal whose mixed atoms are usually disordered. Its gap and band edges may differ from a random one's by a few tenths of an eV.", "Nothing tests how far the two crystals would react in time, or whether this interface could be grown. Other faces, endings or oxygen contents can give very different values."], "caution": "Some of these results are doubtful; see the notes after them.", "substrate": {"formula": "Cu2O", "space_group": "Pn-3m", "lattice_lengths_A": [4.24, 4.24, 4.24], "face": "(110)", "cells_in_the_ending": 1, "outer_planes_before_relaxing": "Cu, Cu₂O₂ at 1.5 Å, Cu₂ at 3.0 Å (the cut goes through a plane of Cu₂, and leaves it partly filled, with Cu)", "on_the_relaxed_bare_face": "each element's outermost atom lies at a depth of 0.0 Å for Cu and 0.4 Å for O", "hse06_gap_eV": 1.95, "r2scan_rvv10_gap_without_spin_orbit_coupling_eV": 0.79, "spin_orbit_coupling_included": true, "bare_ionisation_energy_eV": 5.28, "bare_electron_affinity_eV": 3.33}, "film": {"formula": "InGaAs2", "space_group": "P-4m2", "lattice_lengths_A": [4.129, 4.129, 5.929], "face": "(100)", "cells_in_the_ending": 1, "outer_planes_before_relaxing": "InAs, GaAs at 2.1 Å", "on_the_relaxed_bare_face": "each element's outermost atom lies at a depth of 0.0 Å for As, 0.6 Å for In and 2.2 Å for Ga", "note": "The lattice lengths are the unstrained crystal's, and the bare levels the strained film's.", "hse06_gap_eV": 0.56, "r2scan_rvv10_gap_without_spin_orbit_coupling_eV": 0.33, "spin_orbit_coupling_included": true, "bare_ionisation_energy_eV": 5.0, "bare_electron_affinity_eV": 4.44}, "fit": "1 cell of InGaAs₂(100) on 1 of Cu₂O(110), with [010] along [001], in 25.4 Å² and 72 atoms; the film is strained by +2.7% and +1.1% in the plane and −0.9% along its normal", "values": {"valence_offset_eV": 0.45, "conduction_offset_eV": -0.94, "work_of_separation_J_per_m2": null, "shortest_distance_across_A": 2.27, "interface_dipole_eV": 0.17, "alignment": "straddling (type I), with the lower conduction edge in InGaAs₂ and the higher valence edge in InGaAs₂"}, "standard_errors": {}, "definitions": {"valence_offset_eV": "The film's valence edge less the substrate's.", "conduction_offset_eV": "The film's conduction edge less the substrate's.", "work_of_separation_J_per_m2": "The energy to part the interface into two relaxed slabs, with the film still strained.", "shortest_distance_across_A": "The shortest distance between an atom of the substrate and one of the film.", "interface_dipole_eV": "How far joining raises the film's levels against the substrate's, from where a common vacuum level puts them."}, "search": ["Cu₂O ends, before relaxing and in one cell of its face, in Cu, Cu₂O₂ at 1.5 Å, Cu₂ at 3.0 Å (the cut goes through a plane of Cu₂, and leaves it partly filled, with Cu)", "InGaAs₂ ends, before relaxing and in one cell of its face, in InAs, GaAs at 2.1 Å", "InGaAs₂'s indices are on its ordered cell's axes, and its (100) is the (110) face of its parent zincblende"], "other_endings": ["with InGaAs₂ ending in GaAs, InAs at 2.1 Å, the search's own cells rank 0.35 J/m² behind in the same DFT, and that pair was taken no further"], "bonding": "shortest distance across 2.27 Å (In–O, the film's atom first); contacts within 1.17 times their covalent radii and 0.7 Å of both atoms' shortest: In–O 3.9 per nm² at 2.27 Å, As–Cu 7.9 per nm² at 2.33–2.76 Å, In–Cu 3.9 per nm² at 2.81 Å", "structure": {"cell_A": [[4.24, 0.0, 0.0], [0.0, 5.996, 0.0], [0.0, 0.0, 60.48]], "symbols": "Cu Cu Cu O O Cu Cu Cu Cu O O Cu Cu Cu Cu O O Cu Cu Cu Cu O O Cu Cu Cu Cu O O Cu Cu Cu Cu O O Cu Cu Cu Cu O O Cu Cu Cu Cu O O Cu Ga As In As Ga As In As Ga As In As Ga As In As Ga As In As Ga As In As", "substrate_atoms": 48, "positions_from_the_learned_potential_A": [[1.82, 3.0, 6.87], [3.36, 4.6, 7.69], [3.36, 1.41, 7.68], [0.05, 3.0, 7.53], [2.24, 0.0, 7.55], [1.14, 0.0, 9.0], [0.92, 3.0, 9.19], [3.24, 1.52, 10.54], [3.24, 4.49, 10.54], [0.05, 0.01, 10.5], [2.15, 3.0, 10.57], [1.06, 3.0, 12.02], [1.06, 0.0, 12.02], [3.18, 4.5, 13.52], [3.18, 1.5, 13.52], [0.0, 3.0, 13.52], [2.12, 0.0, 13.52], [1.06, 0.0, 15.02], [1.06, 3.0, 15.02], [3.18, 1.5, 16.52], [3.18, 4.5, 16.52], [0.0, 0.0, 16.52], [2.12, 3.0, 16.52], [1.06, 3.0, 18.02], [1.06, 0.0, 18.02], [3.18, 4.5, 19.52], [3.18, 1.5, 19.52], [0.0, 3.0, 19.52], [2.12, 0.0, 19.52], [1.06, 0.0, 21.02], [1.06, 3.0, 21.02], [3.18, 1.5, 22.52], [3.18, 4.5, 22.52], [0.0, 0.0, 22.52], [2.12, 3.0, 22.52], [1.06, 3.0, 24.02], [1.06, 0.0, 24.02], [3.21, 4.5, 25.48], [3.22, 1.51, 25.44], [0.03, 3.01, 25.53], [2.17, 0.01, 25.46], [0.93, 0.06, 26.81], [0.81, 3.0, 27.2], [2.83, 1.54, 28.4], [2.88, 4.49, 28.27], [3.97, 0.07, 28.17], [1.75, 3.0, 28.79], [1.11, 5.94, 29.49], [2.76, 1.02, 52.86], [0.64, 2.1, 53.61], [0.64, 3.61, 51.41], [2.76, 5.19, 51.23], [2.76, 0.64, 49.21], [0.64, 2.02, 49.26], [0.64, 3.64, 47.18], [2.76, 5.22, 47.18], [2.76, 0.63, 45.14], [0.64, 1.99, 45.14], [0.64, 3.64, 43.09], [2.76, 5.22, 43.09], [2.76, 0.63, 41.05], [0.64, 1.99, 41.05], [0.64, 3.64, 39.0], [2.76, 5.22, 39.0], [2.76, 0.63, 36.96], [0.64, 1.99, 36.95], [0.64, 3.61, 34.88], [2.76, 5.19, 34.95], [2.73, 0.58, 32.95], [0.61, 1.92, 32.82], [0.82, 3.53, 30.77], [2.83, 5.24, 30.92]], "relaxed_positions_A": [[1.82, 3.0, 6.87], [3.36, 4.6, 7.69], [3.36, 1.41, 7.68], [0.05, 3.0, 7.53], [2.24, 0.0, 7.55], [1.14, 0.0, 9.0], [0.92, 3.0, 9.19], [3.24, 1.52, 10.54], [3.24, 4.49, 10.54], [0.05, 0.01, 10.5], [2.15, 3.0, 10.57], [1.06, 3.0, 12.02], [1.06, 0.0, 12.02], [3.18, 4.5, 13.52], [3.18, 1.5, 13.52], [0.0, 3.0, 13.52], [2.12, 0.0, 13.52], [1.06, 0.0, 15.02], [1.06, 3.0, 15.02], [3.18, 1.5, 16.52], [3.18, 4.5, 16.52], [0.0, 0.0, 16.52], [2.12, 3.0, 16.52], [1.06, 3.0, 18.02], [1.06, 0.0, 18.02], [3.18, 4.5, 19.52], [3.18, 1.5, 19.52], [0.0, 3.0, 19.52], [2.12, 0.0, 19.52], [1.06, 0.0, 21.02], [1.06, 3.0, 21.02], [3.18, 1.5, 22.52], [3.18, 4.5, 22.52], [0.0, 0.0, 22.52], [2.12, 3.0, 22.52], [1.06, 3.0, 24.02], [1.06, 0.0, 24.02], [3.22, 4.5, 25.51], [3.23, 1.52, 25.46], [0.05, 3.01, 25.54], [2.18, 0.01, 25.46], [0.97, 0.06, 26.83], [0.85, 3.02, 27.2], [2.88, 1.59, 28.41], [2.91, 4.5, 28.28], [3.99, 0.11, 28.19], [1.76, 3.02, 28.8], [1.17, 6.0, 29.48], [2.74, 0.97, 52.88], [0.63, 2.06, 53.63], [0.63, 3.56, 51.43], [2.75, 5.15, 51.26], [2.75, 0.6, 49.23], [0.63, 1.97, 49.29], [0.62, 3.59, 47.21], [2.74, 5.17, 47.21], [2.74, 0.59, 45.16], [0.62, 1.95, 45.16], [0.62, 3.59, 43.12], [2.74, 5.17, 43.12], [2.74, 0.59, 41.07], [0.62, 1.95, 41.07], [0.62, 3.59, 39.03], [2.74, 5.17, 39.03], [2.74, 0.59, 36.98], [0.62, 1.95, 36.98], [0.63, 3.56, 34.88], [2.74, 5.14, 34.99], [2.72, 0.53, 32.97], [0.6, 1.88, 32.82], [0.74, 3.53, 30.77], [2.78, 5.19, 30.96]], "largest_force_eV_per_A": 0.022}, "notes_on_the_results": {"warnings": ["Cu₂O's bare levels, and so the dipole, are those of its partly filled plane, and may be far from a real surface's. So may the line-up, where the crystals hardly bond.", "Alone, the slab of Cu₂O has rearranged, moving an atom of Cu by 1.8 Å. Its bare levels are that slab's, and the work is measured against it.", "The method joins the film to the table's slab again only where under 0.5 J/m² of work is left, so this joined cell is the search's own, and may not be the lowest. A lower one would have a higher work, and could have another line-up and dipole.", "The comparison with measurements had each search's own bare slabs and joined cell, so it doesn't test a work that is found this way."], "why_null": "Values of work_of_separation_J_per_m2 that aren't known to be sound are left out."}, "run_times": ["structure search with the learned potential PET-MAD and D3 (72 atoms): 112 s on 16 vCPUs (Intel Xeon).", "r²SCAN+rVV10 potentials and edges of a bulk crystal in our DFT code, 2 runs (4 to 6 atoms): 6 s each on 16 vCPUs (AMD EPYC).", "HSE06 band edges of a bulk crystal in our DFT code, 2 runs (4 to 6 atoms): 7 to 9 s each on 16 vCPUs (AMD EPYC).", "r²SCAN+rVV10 relaxation of a slab in our DFT code, 5 runs (24 to 72 atoms): 29 to 287 s each on 16 vCPUs (AMD EPYC).", "r²SCAN+rVV10 single point of a slab in our DFT code, 5 runs (24 to 72 atoms): 28 to 143 s each on 16 vCPUs (AMD EPYC).", "r²SCAN+rVV10 single point of the table's slab in our DFT code (48 atoms): 32 s on 16 vCPUs (AMD EPYC).", "HSE06 band edges of Cu₂O, at listed points and over the zone, in our DFT code (6 atoms): 9 s on 16 vCPUs (AMD EPYC).", "HSE06 band edges of InGaAs₂, at listed points and over the zone, in our DFT code (4 atoms): 11 s on 16 vCPUs (Intel Xeon)."]}